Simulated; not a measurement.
{"series": "Pairs of a vacancy of Zn with a defect on a site of O in wurtzite ZnO, at the charge -2", "what_changes": "the partner", "about": "These values are gathered from the members' own records, and the series may have further members that aren't given here. A pair of members is compared in the methods that have both. The methods disagree on it if two put it in opposite orders, each by more than any stated margin, and it's otherwise too close to tell if one is within that margin. Signs are counted likewise. A percentage is null where the mean size is within the margin. Agreement between methods doesn't show that they're right.", "quantities": [{"quantity": "the relaxation volume with the Fermi level tied to the valence band's edge, in Å³", "methods_and_checks": ["Plane-wave PAW DFT, from supercells' stresses, with each method on its own lattice. Against measurements, and as a share of their mean size, HSE06 missed the volumes of 12 dopants in Si, Ge, GaAs and diamond by 20% on average, the pressure shifts of 16 levels in Si, Ge, GaAs and InP by 19%, and the traceless dipoles of 6 defects in Si and diamond by 26%, with every clear sign right. Most of those levels' shifts are largely the band's own. No other host was checked, and so no oxide or nitride."], "members": [{"member": "N on a site of O", "HSE06": 3.6, "DD-r²SCAN": 2.7, "r²SCAN": 0.9}, {"member": "S on a site of O", "HSE06": 7.9, "DD-r²SCAN": 7.1, "r²SCAN": 5.7}], "agreement": {"margin": 0.7, "all methods": {"on_each_member's_sign": {"agree": 2, "disagree": 0}, "on_each_pair's_order": {"agree": 1, "disagree": 0}}, "DD-r²SCAN against HSE06": {"on_each_member's_sign": {"agree": 2, "disagree": 0}, "on_each_pair's_order": {"agree": 1, "disagree": 0}, "mean_difference": -0.85, "mean_absolute_difference_as_percent_of_the_mean_size": 14.8, "mean_absolute_difference_in_changes_between_members_as_percent_of_their_mean_size": 2.3}, "r²SCAN against HSE06": {"on_each_member's_sign": {"agree": 2, "disagree": 0}, "on_each_pair's_order": {"agree": 1, "disagree": 0}, "mean_difference": -2.45, "mean_absolute_difference_as_percent_of_the_mean_size": 42.6, "mean_absolute_difference_in_changes_between_members_as_percent_of_their_mean_size": 11.6}}}]}